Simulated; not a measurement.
{"formula": "Na2PdTe2", "space_group": "Cmc2_1", "property": "effective masses", "method": {"name": "r²SCAN+rVV10 without spin–orbit coupling or phonons, as the bare bands' conductivity masses, averaged over each edge's carriers at 300 K", "program": "Our DFT code and BoltzTraP2 26.3.1", "known_error": "In our tests against HSE06 with spin–orbit coupling, r²SCAN's mean masses were 8% off for the electrons of 12 semiconductors and 13% off for the holes of nine, which were mostly too light."}, "notes": ["A carrier's mass is the harmonic mean over directions.", "The distance to the next band is the least at one k-point, among the states within 0.1 eV of the edge.", "Spin–orbit coupling on its heavy atoms can change the masses markedly.", "Coordinates of k are in the reciprocal axes of the conventional cell.", "The remaining notes are on the crystal's structure and ground state.", "Without spin–orbit coupling, a narrow gap in r²SCAN+rVV10 of a compound of Sb, Te, Hg or Tl can be too wide as well as too narrow."], "structure": {"cell": {"a": 3.951, "b": 11.342, "c": 11.978}, "sites": [["Na", "4a", 0, 0.0579, 0], ["Na", "4a", 0, 0.3259, 0.234], ["Pd", "4a", 0, 0.3617, 0.8844], ["Te", "4a", 0, 0.0513, 0.2619], ["Te", "4a", 0, 0.225, 0.5071]], "relaxed_in": "r²SCAN+rVV10", "starting_structure": "a guess, made by putting other elements into another crystal's structure, and relaxing or resizing it with learned potentials"}, "values": {"electron_mass_mₑ": 0.49, "electron_masses_by_direction_mₑ": {"along a": 0.21, "along c": 1.1, "along b": 3.5}, "electron_density_of_states_mass_mₑ": 1.9, "effective_density_of_conduction_states_at_300_K_per_cm3": 6.7e+19, "conduction_bottom_at": "near k = (0.24, 0.23, 0)", "distance_to_the_next_conduction_band_eV": 0.24, "hole_mass_mₑ": 0.87, "hole_masses_by_direction_mₑ": {"along c": 0.52, "along b": 0.95, "along a": 2.0}, "hole_density_of_states_mass_mₑ": 1.3, "effective_density_of_valence_states_at_300_K_per_cm3": 3.6e+19, "valence_top_at": "zone-boundary point k = (0, 1, 0)", "distance_to_the_next_valence_band_eV": 0.02}, "ground_state": {"method": "r²SCAN+rVV10", "program": "our DFT code", "energy_above_hull_meV_per_atom": 29, "magnetic_order": "none"}, "notes_on_the_results": {"notes": ["The remaining notes are on the crystal's structure and ground state.", "An estimate puts this formula's other structure higher. It rests on a stored DFT result in VASP's r²SCAN+rVV10, shifted by a fit to the scale of our DFT code's r²SCAN+rVV10. Only the shift depends on a structure that a learned potential relaxed."]}, "run_times": {"this_property": ["Our DFT code, r²SCAN+rVV10 single point with band energies, 6 runs (10 atoms, 80 k-points): from 9 s (bands at 50 k-points) to 30 s (bands at 320 k-points) on 16 vCPUs (Intel Xeon), summing to 2.1 min.", "Our DFT code, r²SCAN+rVV10 single point with band energies (10 atoms, 80 k-points, bands at 1 k-point): 11 s on 4 vCPUs (Intel Xeon).", "BoltzTraP2, band interpolation and Boltzmann transport (10 atoms, 4 bands, 762 irreducible k-points): 15 s on 4 vCPUs (AMD EPYC).", "Together these used 36 vCPU-minutes."]}}